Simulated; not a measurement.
{"property": "segregation of a dopant, solute or vacancy to a planar fault", "host": "SiC", "host_structure": "zinc-blende", "fault": "coherent twin boundary on (1 1 1)", "guest": "B on a site of C, at a charge of −1", "series": ["Guests on sites of C at the coherent twin boundary on (1 1 1) in zinc-blende SiC"], "definition": "A segregation energy is that of the cell with the guest at a site, less that with it at the reference, 8.5 Å from the fault's middle. A negative one means that the fault binds the guest. The twin is a rotated one, which keeps the crystal's polarity. The cell has a uniform background of opposite charge, and no free carriers. The record is for this charge alone, which needn't be the stable one. The fault is polar: in r²SCAN an electron's potential energy steps by +0.128 eV across it, as the height rises towards the cation face. So a negative guest lies 0.128 eV higher anywhere above the fault, until free carriers screen the step. Its energies are shifted to count from the crystal on the other side, with the repeated cell's own field taken out. Every method takes r²SCAN's step, so they agree more than they otherwise would.", "method": "r²SCAN, with plane waves and PAW, in a fixed periodic cell of 336 sites, in which the faults lie 18 Å apart and the guest 10.7 Å from its images. The learned potential PET-MAD, which knows no charge, relaxed 24 starts, with the guest or its neighbours pushed off each site. r²SCAN relaxed every atom, from each ideal site, shaken and without symmetry. The plane waves faded out smoothly about a cutoff of 390 eV, with Gaussian smearing of 0.01 eV, and energies are taken to zero width. The k-mesh was 2×2×1, shifted off Γ. The DFT code's search for lower electronic states ran on each final structure, and included magnetic ones. HSE06 and PBEsol repeated the main sites as single points on r²SCAN's structures, at 390 and 390 eV. The structures were scaled by 1.000 for PBEsol, which brings the pure host to that functional's own volume. There is no spin–orbit coupling, and no vibration or temperature. Neighbours are listed out to 2.30 Å, or to 1.22 times the nearest one's distance if that is more.", "known_errors": "No segregation energy has been checked against a measurement. Wider or longer cells moved ten guests' energies by 0.003 eV (3%) on average, and at most by 0.019. A search with about three times the starts, and harder shakes, changed one of 32 cases drawn at random by over 0.01 eV: an interstitial H, by 0.08. None of those guests had a lone pair.", "segregation_energy_on_the_site_nearest_the_fault's_middle_eV": {"r2SCAN": 0.102, "HSE06": 0.101, "PBEsol": 0.094}, "agreement": "The methods agree on the sign. They span 0.008, or 8% of their mean size.", "lowest_site_near_the_fault": {"height_ang": -1.58, "segregation_energy_eV": {"r2SCAN": -0.033, "HSE06": -0.032, "PBEsol": -0.034}}, "sites": [{"height_ang": 0.95, "segregation_energy_eV": {"r2SCAN": 0.102, "HSE06": 0.101, "PBEsol": 0.094}, "r2SCAN": {"without_the_guest": {"stacking": "hexagonal", "neighbours_ang": "3 Si at 1.885, 1 Si at 1.893", "bader_charge_e": -2.89}, "neighbours_ang": "3 Si at 1.905, 1 Si at 1.919", "move_off_the_site_ang": 0.0, "bader_charge_e": -2.92, "gap_on_a_mesh_that_misses_the_band_edges_eV": 1.54}}, {"height_ang": -1.58, "segregation_energy_eV": {"r2SCAN": -0.033, "HSE06": -0.032, "PBEsol": -0.034}, "r2SCAN": {"without_the_guest": {"stacking": "cubic", "neighbours_ang": "4 Si at 1.888", "bader_charge_e": -2.89}, "neighbours_ang": "4 Si at 1.909", "move_off_the_site_ang": 0.0, "bader_charge_e": -2.93, "gap_on_a_mesh_that_misses_the_band_edges_eV": 1.55}}, {"height_ang": 3.46, "segregation_energy_eV": {"r2SCAN": 0.121}, "r2SCAN": {"without_the_guest": {"stacking": "cubic", "neighbours_ang": "4 Si at 1.886", "bader_charge_e": -2.89}, "neighbours_ang": "4 Si at 1.907", "move_off_the_site_ang": 0.0, "bader_charge_e": -2.93, "gap_on_a_mesh_that_misses_the_band_edges_eV": 1.5}}, {"height_ang": -4.09, "segregation_energy_eV": {"r2SCAN": 0.0}, "r2SCAN": {"without_the_guest": {"stacking": "cubic", "neighbours_ang": "4 Si at 1.886", "bader_charge_e": -2.89}, "neighbours_ang": "4 Si at 1.907", "move_off_the_site_ang": 0.0, "bader_charge_e": -2.93, "gap_on_a_mesh_that_misses_the_band_edges_eV": 1.52}}, {"height_ang": -6.61, "segregation_energy_eV": {"r2SCAN": -0.001}, "r2SCAN": {"without_the_guest": {"stacking": "cubic", "neighbours_ang": "4 Si at 1.886", "bader_charge_e": -2.89}, "neighbours_ang": "4 Si at 1.907", "move_off_the_site_ang": 0.0, "bader_charge_e": -2.92, "gap_on_a_mesh_that_misses_the_band_edges_eV": 1.48}}, {"height_ang": 8.49, "role": "the reference", "stands_at_eV": 0.128, "r2SCAN": {"without_the_guest": {"stacking": "cubic", "neighbours_ang": "4 Si at 1.886", "bader_charge_e": -2.89}, "neighbours_ang": "4 Si at 1.907", "move_off_the_site_ang": 0.0, "bader_charge_e": -2.93, "gap_on_a_mesh_that_misses_the_band_edges_eV": 1.46}}], "clean_fault_r2SCAN": {"energy_mJ_per_m2": -2.4, "expansion_along_the_normal_ang": 0.007, "volume_for_each_site_ang3": 10.34}, "perfect_crystal_r2SCAN": {"space_group": "F-43m (216)", "unstrained_cell_to_which_the_indices_refer": {"a_ang": 4.356, "b_ang": 4.356, "c_ang": 4.356, "alpha": 90.0, "beta": 90.0, "gamma": 90.0}, "bulk_modulus_at_fixed_shape_and_sites_GPa": 227, "unstrained_gap_eV": 1.72}, "structures_r2SCAN": {"about": "The atoms are those nearest the guest, in Å from it, with z along the fault's normal.", "cell_ang": [[9.241, -5.336, 0.0], [0.0, 10.671, 0.0], [0.0, 0.0, 35.227]], "at_a_height_of_0.95_ang": ["B 0.000 0.000 0.000", "Si 1.557 0.899 0.632", "Si 0.000 -1.797 0.632", "Si -1.557 0.899 0.632", "Si -0.001 0.000 -1.919", "C 1.560 2.690 -0.004", "C 3.110 0.006 -0.003", "C -1.550 -2.696 -0.003", "C 1.549 -2.696 -0.003", "C -3.110 0.006 -0.003", "C -1.560 2.690 -0.004", "C 1.559 0.900 2.539", "C 0.000 -1.799 2.539", "C -1.558 0.900 2.539", "C 1.553 0.897 -2.563", "C -0.001 -1.794 -2.562", "C -1.554 0.897 -2.563"], "at_the_reference": ["B 0.000 0.000 0.000", "Si 1.558 0.899 0.633", "Si 0.000 -1.799 0.633", "Si -1.558 0.899 0.633", "Si 0.000 0.000 -1.909", "C 1.558 2.692 0.001", "C 3.110 0.003 0.001", "C 1.553 -2.695 0.001", "C -3.110 0.003 0.001", "C -1.558 2.692 0.001", "C -1.553 -2.695 0.001", "C 1.558 0.900 2.543", "C -1.555 -0.898 -2.546", "C 1.554 -0.898 -2.546", "C 0.000 -1.799 2.543", "C 0.000 1.795 -2.546", "C -1.558 0.900 2.543"]}, "run_times": ["r²SCAN relaxation of the perfect crystal, in the DFT code (2 atoms): 8 s on 8 vCPUs (AMD EPYC).", "r²SCAN relaxation of a fault, with single points of it and of the perfect crystal, in the DFT code, 2 runs (28 to 56 atoms): 40 to 128 s each on 16 vCPUs (AMD EPYC).", "a search of a guest's sites and forms on the learned potential PET-MAD (336 atoms): 272 s on 16 vCPUs (AMD EPYC).", "r²SCAN runs of the wide cell without a guest, in the DFT code, 2 runs (336 atoms): 16 to 84 s each on 16 vCPUs (AMD EPYC).", "r²SCAN relaxation and single point of a guest at one site, in the DFT code, 6 runs (336 atoms): 206 to 672 s each on 16 vCPUs (AMD EPYC, Intel Xeon).", "HSE06 single points on r²SCAN's structures, in the DFT code (336 atoms): 2,472 s on 32 vCPUs (AMD EPYC 9755).", "PBEsol search for the perfect crystal's volume, in the DFT code (2 atoms): 3 s on 8 vCPUs (AMD EPYC).", "PBEsol single points on r²SCAN's structures, in the DFT code, 3 runs (336 atoms): 199 to 258 s each on 16 vCPUs (AMD EPYC 9755, Intel Xeon)."]}